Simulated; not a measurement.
{"formula": "Ti3MoZn2", "space_group": "Cmmm", "property": "plasma frequency and Fermi velocity", "method": {"name": "r²SCAN", "program": "The DFT code and BoltzTraP2 26.3.1", "known_error": "In our tests on 28 metals, its plasma frequencies missed the measured ones by 13% in the median and were mostly too high, most of all in the magnets Fe and FeSn, at 1.7 and 2.6 times the measured."}, "notes": ["BoltzTraP2 interpolated the bands from 3381 irreducible k-points. The sums over the Fermi surface are at 300 K, without spin–orbit coupling. The plasma frequency is Drude's, unscreened. All electrons are taken to have one mean free path λ, which isn't calculated. Correlations that make electrons heavier are left out."], "caution": "The crystal's structure or ground state is in some doubt; see the notes after the results.", "structure": {"cell": {"a": 4.465, "b": 13.435, "c": 6.203}, "sites": [["Ti", "4k", 0, 0, 0.2465], ["Ti", "8n", 0, 0.3306, 0.2407], ["Mo", "4i", 0, 0.1622, 0], ["Zn", "2b", 0.5, 0, 0], ["Zn", "2c", 0.5, 0, 0.5], ["Zn", "4j", 0, 0.1661, 0.5]], "relaxed_in": "r²SCAN", "starting_structure": "a guess, made by putting other elements into another crystal's structure, and relaxing or resizing it with learned potentials"}, "values": {"plasma_frequency_eV": 2.55, "rms_fermi_velocity_1e5_m_per_s": 1.98, "resistivity_times_mean_free_path_1e-16_ohm_m2": 15.9, "lowest_plasma_frequency_eV": 2.18, "highest_plasma_frequency_eV": 2.8, "resistivity_times_mean_free_path_along_best_axis_1e-16_ohm_m2": 13.1, "resistivity_times_mean_free_path_along_worst_axis_1e-16_ohm_m2": 21.0}, "ground_state": {"method": "r²SCAN", "program": "dft", "energy_above_hull_meV_per_atom": 2, "magnetic_order": "none"}, "notes_on_the_results": {"notes": ["The plasma frequency is 2.80 eV along c, 2.62 along a and 2.18 along b, with a root mean square of 2.55. On their own k-mesh, these sums have 0.98 states per eV and atom at the Fermi level.", "The resistivity times λ is 13.1 × 10⁻¹⁶ Ω m² along c, 15.6 along a and 21.0 along b, with a harmonic mean of 15.9.", "The remaining notes are on the crystal's structure and ground state.", "Learned potentials relaxed some other structures of this formula and put them higher, and DFT didn't calculate them, so one may still be lower."]}, "run_times": {"this_property": ["r²SCAN single point with band energies, 11 runs (12 atoms, 270 k-points): from 11 s (bands at 83 k-points) to 40 s (bands at 1,127 k-points) on 16 vCPUs (AMD EPYC), summing to 4.4 min.", "BoltzTraP2, band interpolation and Boltzmann transport, 4 runs (12 atoms): from 3 s (8 bands, 83 irreducible k-points) to 10 s (9 bands, 1,283 irreducible k-points) on 4 vCPUs (Intel Xeon), summing to 20 s.", "BoltzTraP2, band interpolation and Boltzmann transport (12 atoms, 9 bands, 3,381 irreducible k-points): 55 s on 32 vCPUs (AMD EPYC).", "Together these used 1.7 vCPU-hours."]}}